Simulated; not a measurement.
{"material": "Pbca HfO₂(010) on Pm-3m TlCl(110)", "family": "junctions of semiconductors and insulators", "design": {"substrate": "TlCl", "film": "HfO2 Pbca", "fit": 1}, "method": "One abrupt interface between two stoichiometric slabs in vacuum, at 0 K, with the film strained to the substrate. Indices are on the axes of each space group's standard setting. Each crystal was relaxed beforehand in r²SCAN+rVV10 in VASP. The learned potential PET-MAD ranked its faces and endings, and with D3 chose the arrangement, and but for magnetic metals and some other magnets set the film's thinning and inner displacements and each slab's far face, which DFT holds as they are. r²SCAN+rVV10 in our DFT code (PAW, 480 eV, dipole correction) relaxed up to 6 Å on each side of the interface, and the same atoms of each slab alone, for up to three pairs of endings. The values are those of the pair with the highest work of separation less the cost of its two cuts, which is the potential's less what the bare slabs gain in DFT. That pair's bare film is then compared, by its shape, with a table, made once beforehand, of the substrates that this library's calculations relaxed for the same cut of its face. Here the most like of them lies clearly above the lowest in a cell that tiles this one, of those with no more paired anions. So the film is also started from that lowest slab, strained to fit, and relaxed and run in the same way as the search's. It ends 0.05 J/m² lower, so the work of separation, the film's bare levels and the dipole are that film's. The field that carries the film's band edges to the interface in the joined cell is still fitted with the search's own film. Band edges are those of the unstrained bulk crystals in HSE06, plus any spin–orbit shift, lined up by the atoms' potentials in each slab's middle, and followed to the interface along any field there. The spin–orbit shifts of TlCl are HSE06's own, on that build. They're how far the whole zone's edges move, against the mean potential, when the coupling is turned on. The spin–orbit shifts of HfO₂ are from r²SCAN in VASP.", "check_against_measurements": {"summary": "The valence offsets were compared with published measurements on 103 pairs, whatever face was measured, and the conduction offsets on 40, many of them derived from measured gaps. They were 0.91 and 0.93 eV off (root mean square). Half of the valence offsets were within 0.38 eV, but 19 missed by over 1 eV, and the worst by 3.9 eV. Sorted afterwards, those with a face that is said to be made neutral by a partly filled plane, or with a warning of a field, did no better than predicting no change, and those with a gap of over 6 eV were about 1.2 eV off. The work and the dipole are unchecked. About a fifth of the library was added after this comparison: most of its magnets, ordered alloys and semimetals, every crystal of over 24 atoms, and those with Pr, Nd or a noble gas.", "properties": {"valence offset": {"bar": "missed, with a mean error in a change of 0.92 eV, against a bar of 0.35 and 1.76 for predicting no change", "least_change_taken_as_resolved": "0.95 eV"}, "conduction offset": {"bar": "missed, with a mean error in a change of 0.70 eV, against a bar of 0.35 and 1.42 for predicting no change", "least_change_taken_as_resolved": "0.95 eV"}}}, "warnings": ["Nothing tests how far the two crystals would react in time, or whether this interface could be grown. Other faces, endings or oxygen contents can give very different values."], "caution": "Some of these results are doubtful; see the notes after them.", "substrate": {"formula": "TlCl", "space_group": "Pm-3m", "lattice_lengths_A": [3.796, 3.796, 3.796], "face": "(110)", "cells_in_the_ending": 1, "outer_planes_before_relaxing": "TlCl, TlCl at 2.7 Å", "on_the_relaxed_bare_face": "each element's outermost atom lies at a depth of 0.0 Å for Tl and 0.0 Å for Cl", "hse06_gap_eV": 2.22, "r2scan_rvv10_gap_without_spin_orbit_coupling_eV": 2.37, "spin_orbit_coupling_included": true, "bare_ionisation_energy_eV": 6.01, "bare_electron_affinity_eV": 3.79}, "film": {"formula": "HfO2", "space_group": "Pbca", "lattice_lengths_A": [5.037, 9.968, 5.214], "face": "(010)", "cells_in_the_ending": 1, "outer_planes_before_relaxing": "O₂, Hf₂ at 0.9 Å, O₂ at 1.8 Å, O₂ at 2.3 Å", "on_the_relaxed_bare_face": "each element's outermost atom lies at a depth of 0.0 Å for O and 1.1 Å for Hf", "note": "The lattice lengths are the unstrained crystal's, and the bare levels the strained film's.", "hse06_gap_eV": 5.99, "r2scan_rvv10_gap_without_spin_orbit_coupling_eV": 4.88, "spin_orbit_coupling_included": true, "bare_ionisation_energy_eV": 9.14, "bare_electron_affinity_eV": 3.14}, "fit": "3 cells of HfO₂(010) on 4 of TlCl(110), with [001] along [1-10], in 81.5 Å² and 200 atoms; the film is strained by +3.0% and +0.5% in the plane and −1.5% along its normal", "values": {"valence_offset_eV": -1.61, "conduction_offset_eV": 2.16, "work_of_separation_J_per_m2": 0.98, "shortest_distance_across_A": 2.33, "interface_dipole_eV": 1.51, "alignment": "straddling (type I), with the lower conduction edge in TlCl and the higher valence edge in TlCl"}, "standard_errors": {}, "definitions": {"valence_offset_eV": "The film's valence edge less the substrate's.", "conduction_offset_eV": "The film's conduction edge less the substrate's.", "work_of_separation_J_per_m2": "The energy to part the interface into two relaxed slabs, with the film still strained.", "shortest_distance_across_A": "The shortest distance between an atom of the substrate and one of the film.", "interface_dipole_eV": "How far joining raises the film's levels against the substrate's, from where a common vacuum level puts them."}, "search": ["the learned potential PET-MAD, with D3's dispersion, relaxed 32 placings, and has a work of separation of 1.03 J/m² for this one, against its own bare slabs", "TlCl ends, before relaxing and in one cell of its face, in TlCl, TlCl at 2.7 Å", "HfO₂ ends, before relaxing and in one cell of its face, in O₂, Hf₂ at 0.9 Å, O₂ at 1.8 Å, O₂ at 2.3 Å"], "other_endings": [], "bonding": "shortest distance across 2.33 Å (O–Tl, the film's atom first); contacts within 1.17 times their covalent radii and 0.7 Å of both atoms' shortest: O–Tl 3.7 per nm² at 2.33–2.46 Å, Hf–Cl 4.9 per nm² at 2.66–2.68 Å", "structure": {"cell_A": [[0.0, 5.369, 0.0], [-15.185, 0.0, 0.0], [0.0, 0.0, 51.2]], "symbols": "Tl Cl Tl Cl Tl Cl Tl Cl Tl Cl Tl Cl Tl Cl Tl Cl Tl Cl Tl Cl Tl Cl Tl Cl Tl Cl Tl Cl Tl Cl Tl Cl Tl Cl Tl Cl Tl Cl Tl Cl Tl Cl Tl Cl Tl Cl Tl Cl Tl Cl Tl Cl Tl Cl Tl Cl O O Hf Hf O O O O Hf Hf O O O O Hf Hf O O O O Hf Hf O O O O Hf Hf O O O O Hf Hf O O O O Hf Hf O O O O Hf Hf O O O O Hf Hf O O O O Hf Hf O O O O Hf Hf O O O O Hf Hf O O O O Hf Hf O O O O Hf Hf O O O O Hf Hf O O O O Hf Hf O O O O Hf Hf O O O O Hf Hf O O O O Hf Hf O O O O Hf Hf O O O O Hf Hf O O O O Hf Hf O O O O Hf Hf O O O O Hf Hf O O", "substrate_atoms": 56, "positions_from_the_learned_potential_A": [[-11.4, 5.37, 6.82], [-9.5, 2.69, 6.89], [-11.39, 2.68, 9.5], [-9.49, 0.0, 9.45], [-11.39, 0.0, 12.25], [-9.49, 2.68, 12.25], [-11.39, 2.68, 14.94], [-9.49, 0.0, 14.94], [-11.39, 0.0, 17.62], [-9.49, 2.68, 17.62], [-11.48, 2.76, 20.47], [-9.52, 0.01, 20.24], [-11.52, 0.34, 23.26], [-9.23, 2.27, 24.15], [-7.6, 5.37, 6.82], [-5.7, 2.69, 6.89], [-7.59, 2.68, 9.5], [-5.7, 0.0, 9.45], [-7.59, 0.0, 12.25], [-5.69, 2.68, 12.25], [-7.59, 2.68, 14.94], [-5.69, 0.0, 14.94], [-7.59, 0.0, 17.62], [-5.69, 2.68, 17.62], [-7.63, 2.7, 20.36], [-5.67, 0.03, 20.16], [-7.51, 5.31, 23.12], [-5.32, 1.89, 24.11], [-3.81, 5.37, 6.82], [-1.91, 2.69, 6.89], [-3.79, 2.68, 9.5], [-1.9, 0.0, 9.45], [-3.8, 0.0, 12.25], [-1.9, 2.68, 12.25], [-3.8, 2.68, 14.94], [-1.9, 0.0, 14.94], [-3.8, 0.0, 17.62], [-1.9, 2.68, 17.62], [-3.83, 2.58, 20.32], [-1.93, 0.03, 20.25], [-3.94, 4.54, 23.25], [-1.66, 2.61, 24.16], [-0.01, 5.37, 6.82], [-13.3, 2.69, 6.89], [-15.18, 2.68, 9.5], [-13.29, 0.0, 9.45], [0.0, 0.0, 12.25], [-13.29, 2.68, 12.25], [0.0, 2.68, 14.94], [-13.29, 0.0, 14.94], [0.0, 0.0, 17.62], [-13.29, 2.68, 17.62], [-0.09, 2.59, 20.26], [-13.31, 0.03, 20.15], [-15.13, 4.94, 23.11], [-12.91, 2.98, 24.11], [-7.77, 2.89, 44.38], [-5.24, 1.97, 44.38], [-6.86, 1.46, 43.37], [-4.33, 3.41, 43.37], [-5.63, 4.99, 42.61], [-3.1, 5.24, 42.61], [-5.71, 2.45, 41.96], [-8.24, 2.42, 41.96], [-4.42, 0.84, 41.17], [-6.95, 4.03, 41.17], [-3.79, 4.46, 40.24], [-6.32, 0.41, 40.24], [-6.35, 3.12, 39.42], [-3.82, 1.75, 39.42], [-6.97, 1.29, 38.5], [-4.44, 3.58, 38.5], [-8.19, 5.05, 37.61], [-5.66, 5.19, 37.61], [-3.15, 2.51, 37.13], [-5.68, 2.36, 37.13], [-4.37, 0.89, 36.25], [-6.9, 3.98, 36.25], [-5.0, 4.45, 35.32], [-7.53, 0.42, 35.32], [-7.53, 3.1, 34.52], [-5.0, 1.76, 34.51], [-6.91, 1.29, 33.59], [-4.37, 3.58, 33.59], [-5.68, 5.04, 32.7], [-3.15, 5.19, 32.7], [-5.66, 2.5, 32.22], [-8.19, 2.36, 32.23], [-4.44, 0.89, 31.34], [-6.97, 3.97, 31.34], [-3.8, 4.45, 30.39], [-6.35, 0.43, 30.43], [-6.33, 3.1, 29.6], [-3.79, 1.77, 29.6], [-6.97, 1.32, 28.7], [-4.4, 3.53, 28.65], [-8.24, 5.11, 27.84], [-5.7, 5.13, 27.85], [-3.13, 2.52, 27.22], [-5.66, 2.29, 27.3], [-4.42, 0.74, 26.35], [-6.87, 4.02, 26.56], [-5.3, 4.55, 25.45], [-7.82, 5.33, 25.43], [-12.83, 2.89, 44.38], [-10.3, 1.97, 44.38], [-11.92, 1.46, 43.37], [-9.39, 3.41, 43.37], [-10.69, 4.99, 42.61], [-8.16, 5.24, 42.61], [-10.77, 2.45, 41.96], [-13.3, 2.42, 41.96], [-9.48, 0.84, 41.17], [-12.01, 4.03, 41.17], [-8.85, 4.46, 40.24], [-11.39, 0.41, 40.24], [-11.41, 3.12, 39.42], [-8.88, 1.75, 39.42], [-12.03, 1.29, 38.5], [-9.5, 3.58, 38.5], [-13.25, 5.05, 37.61], [-10.72, 5.19, 37.61], [-8.21, 2.51, 37.13], [-10.74, 2.36, 37.13], [-9.43, 0.89, 36.25], [-11.96, 3.98, 36.25], [-10.06, 4.45, 35.32], [-12.59, 0.42, 35.32], [-12.59, 3.1, 34.52], [-10.06, 1.76, 34.51], [-11.97, 1.29, 33.59], [-9.44, 3.58, 33.59], [-10.74, 5.04, 32.7], [-8.21, 5.19, 32.7], [-10.72, 2.5, 32.22], [-13.25, 2.36, 32.23], [-9.5, 0.89, 31.34], [-12.03, 3.97, 31.34], [-8.88, 4.45, 30.4], [-11.4, 0.42, 30.39], [-11.39, 3.1, 29.6], [-8.87, 1.79, 29.61], [-11.99, 1.34, 28.65], [-9.52, 3.55, 28.66], [-13.29, 5.1, 27.85], [-10.76, 5.14, 27.77], [-8.18, 2.52, 27.27], [-10.72, 2.35, 27.22], [-9.42, 0.79, 26.37], [-12.01, 4.13, 26.35], [-10.44, 4.83, 25.3], [-12.89, 0.31, 25.45], [-2.71, 2.89, 44.38], [-0.18, 1.97, 44.38], [-1.8, 1.46, 43.37], [-14.45, 3.41, 43.37], [-0.57, 4.99, 42.61], [-13.23, 5.24, 42.61], [-0.65, 2.45, 41.96], [-3.18, 2.42, 41.96], [-14.54, 0.84, 41.17], [-1.89, 4.03, 41.17], [-13.92, 4.46, 40.24], [-1.26, 0.41, 40.24], [-1.29, 3.12, 39.42], [-13.94, 1.75, 39.42], [-1.9, 1.29, 38.5], [-14.56, 3.58, 38.5], [-3.13, 5.05, 37.61], [-0.6, 5.19, 37.61], [-13.27, 2.51, 37.13], [-0.62, 2.36, 37.13], [-14.49, 0.89, 36.25], [-1.84, 3.98, 36.25], [-15.12, 4.45, 35.32], [-2.47, 0.42, 35.32], [-2.47, 3.1, 34.52], [-15.12, 1.76, 34.51], [-1.84, 1.29, 33.59], [-14.5, 3.58, 33.59], [-0.62, 5.04, 32.7], [-13.27, 5.19, 32.7], [-0.6, 2.5, 32.22], [-3.13, 2.36, 32.23], [-14.56, 0.89, 31.34], [-1.91, 3.97, 31.34], [-13.94, 4.44, 30.43], [-1.28, 0.42, 30.4], [-1.28, 3.08, 29.6], [-13.92, 1.77, 29.6], [-1.92, 1.31, 28.66], [-14.57, 3.55, 28.7], [-3.17, 5.1, 27.76], [-0.65, 5.12, 27.84], [-13.25, 2.58, 27.3], [-0.59, 2.35, 27.27], [-14.46, 0.85, 26.56], [-1.83, 4.08, 26.36], [-0.24, 4.93, 25.41], [-2.86, 0.03, 25.29]], "relaxed_positions_A": [[-11.4, 5.37, 6.82], [-9.5, 2.69, 6.89], [-11.39, 2.68, 9.5], [-9.49, 0.0, 9.45], [-11.39, 0.0, 12.25], [-9.49, 2.68, 12.25], [-11.39, 2.68, 14.94], [-9.49, 0.0, 14.94], [-11.39, 0.0, 17.62], [-9.49, 2.68, 17.62], [-11.44, 2.73, 20.37], [-9.52, 0.02, 20.2], [-11.55, 0.38, 23.22], [-9.22, 2.27, 24.1], [-7.6, 5.37, 6.82], [-5.7, 2.69, 6.89], [-7.59, 2.68, 9.5], [-5.7, 0.0, 9.45], [-7.59, 0.0, 12.25], [-5.69, 2.68, 12.25], [-7.59, 2.68, 14.94], [-5.69, 0.0, 14.94], [-7.59, 0.0, 17.62], [-5.69, 2.68, 17.62], [-7.63, 2.69, 20.25], [-5.7, 0.05, 20.15], [-7.58, 5.26, 23.06], [-5.34, 1.86, 24.07], [-3.81, 5.37, 6.82], [-1.91, 2.69, 6.89], [-3.79, 2.68, 9.5], [-1.9, 0.0, 9.45], [-3.8, 0.0, 12.25], [-1.9, 2.68, 12.25], [-3.8, 2.68, 14.94], [-1.9, 0.0, 14.94], [-3.8, 0.0, 17.62], [-1.9, 2.68, 17.62], [-3.83, 2.57, 20.31], [-1.94, 0.03, 20.22], [-3.97, 4.53, 23.23], [-1.64, 2.61, 24.11], [-0.01, 5.37, 6.82], [-13.3, 2.69, 6.89], [-15.18, 2.68, 9.5], [-13.29, 0.0, 9.45], [0.0, 0.0, 12.25], [-13.29, 2.68, 12.25], [0.0, 2.68, 14.94], [-13.29, 0.0, 14.94], [0.0, 0.0, 17.62], [-13.29, 2.68, 17.62], [-0.06, 2.59, 20.24], [-13.3, 0.02, 20.13], [-15.17, 4.97, 23.06], [-12.92, 3.01, 24.06], [-7.76, 2.9, 44.32], [-5.23, 1.98, 44.32], [-6.85, 1.47, 43.31], [-4.32, 3.41, 43.31], [-5.62, 5.0, 42.55], [-3.09, 5.25, 42.55], [-5.7, 2.45, 41.9], [-8.23, 2.43, 41.9], [-4.41, 0.85, 41.11], [-6.94, 4.03, 41.11], [-3.78, 4.46, 40.18], [-6.31, 0.42, 40.18], [-6.34, 3.12, 39.36], [-3.81, 1.76, 39.36], [-6.95, 1.3, 38.44], [-4.42, 3.58, 38.44], [-8.18, 5.05, 37.55], [-5.65, 5.2, 37.55], [-3.14, 2.51, 37.08], [-5.67, 2.37, 37.08], [-4.36, 0.9, 36.19], [-6.89, 3.98, 36.19], [-4.99, 4.46, 35.26], [-7.52, 0.42, 35.26], [-7.52, 3.11, 34.46], [-4.99, 1.77, 34.46], [-6.89, 1.3, 33.53], [-4.36, 3.58, 33.53], [-5.67, 5.05, 32.64], [-3.14, 5.2, 32.64], [-5.65, 2.51, 32.17], [-8.18, 2.37, 32.17], [-4.43, 0.9, 31.28], [-6.96, 3.98, 31.28], [-3.8, 4.45, 30.34], [-6.34, 0.44, 30.37], [-6.33, 3.11, 29.54], [-3.79, 1.77, 29.54], [-6.96, 1.32, 28.65], [-4.39, 3.54, 28.6], [-8.23, 5.11, 27.8], [-5.69, 5.14, 27.81], [-3.12, 2.53, 27.17], [-5.65, 2.29, 27.25], [-4.41, 0.75, 26.31], [-6.87, 4.02, 26.51], [-5.28, 4.55, 25.42], [-7.81, 5.33, 25.38], [-12.82, 2.9, 44.32], [-10.29, 1.98, 44.32], [-11.91, 1.47, 43.31], [-9.38, 3.41, 43.31], [-10.68, 5.0, 42.55], [-8.15, 5.25, 42.55], [-10.76, 2.45, 41.9], [-13.29, 2.43, 41.9], [-9.47, 0.85, 41.11], [-12.0, 4.03, 41.11], [-8.84, 4.46, 40.18], [-11.38, 0.42, 40.18], [-11.4, 3.12, 39.36], [-8.87, 1.76, 39.36], [-12.02, 1.3, 38.44], [-9.49, 3.58, 38.44], [-13.24, 5.05, 37.55], [-10.71, 5.2, 37.55], [-8.2, 2.51, 37.08], [-10.73, 2.37, 37.08], [-9.42, 0.9, 36.19], [-11.95, 3.98, 36.19], [-10.05, 4.46, 35.26], [-12.58, 0.42, 35.26], [-12.58, 3.11, 34.46], [-10.05, 1.77, 34.46], [-11.96, 1.3, 33.53], [-9.43, 3.58, 33.53], [-10.73, 5.05, 32.64], [-8.2, 5.2, 32.64], [-10.71, 2.51, 32.17], [-13.24, 2.37, 32.17], [-9.49, 0.9, 31.28], [-12.02, 3.98, 31.28], [-8.88, 4.45, 30.35], [-11.4, 0.43, 30.34], [-11.38, 3.11, 29.54], [-8.87, 1.79, 29.55], [-11.98, 1.34, 28.6], [-9.5, 3.56, 28.61], [-13.28, 5.11, 27.81], [-10.75, 5.15, 27.73], [-8.18, 2.51, 27.22], [-10.71, 2.35, 27.17], [-9.41, 0.79, 26.32], [-12.0, 4.14, 26.3], [-10.44, 4.84, 25.25], [-12.88, 0.33, 25.41], [-2.69, 2.9, 44.32], [-0.16, 1.98, 44.32], [-1.79, 1.47, 43.31], [-14.44, 3.41, 43.31], [-0.56, 5.0, 42.55], [-13.21, 5.25, 42.55], [-0.64, 2.45, 41.9], [-3.17, 2.43, 41.9], [-14.53, 0.85, 41.11], [-1.88, 4.03, 41.11], [-13.91, 4.46, 40.18], [-1.25, 0.42, 40.18], [-1.28, 3.12, 39.36], [-13.93, 1.76, 39.36], [-1.89, 1.3, 38.44], [-14.55, 3.58, 38.44], [-3.12, 5.05, 37.55], [-0.59, 5.2, 37.55], [-13.26, 2.51, 37.08], [-0.6, 2.37, 37.08], [-14.48, 0.9, 36.19], [-1.83, 3.98, 36.19], [-15.11, 4.46, 35.26], [-2.46, 0.42, 35.26], [-2.46, 3.11, 34.46], [-15.11, 1.77, 34.46], [-1.83, 1.3, 33.53], [-14.49, 3.58, 33.53], [-0.61, 5.05, 32.64], [-13.26, 5.2, 32.64], [-0.59, 2.51, 32.17], [-3.12, 2.37, 32.17], [-14.55, 0.9, 31.28], [-1.9, 3.98, 31.28], [-13.94, 4.44, 30.37], [-1.28, 0.43, 30.35], [-1.28, 3.09, 29.55], [-13.92, 1.77, 29.54], [-1.91, 1.32, 28.61], [-14.56, 3.56, 28.64], [-3.16, 5.1, 27.72], [-0.64, 5.14, 27.8], [-13.24, 2.59, 27.25], [-0.59, 2.37, 27.22], [-14.46, 0.86, 26.52], [-1.82, 4.09, 26.31], [-0.23, 4.93, 25.38], [-2.85, 0.03, 25.24]], "largest_force_eV_per_A": 0.091}, "notes_on_the_results": {"warnings": ["The joined cell has rearranged, moving an atom of Cl in TlCl by 1.4 Å, and another search could end elsewhere.", "Alone, the slab of HfO₂ has rearranged, moving an atom of O by 2.2 Å. Its bare levels are that slab's, and the work is measured against it.", "The joined cell is the search's own, and wasn't started again from the lower bare film, so it may not be the lowest. A lower one would have a higher work, and could have another line-up and dipole.", "The comparison with measurements had each search's own bare slabs and joined cell, so it doesn't test a work that is found this way.", "The comparison with measurements had no search of the whole zone, and took every spin–orbit shift from r²SCAN, so it doesn't test how the edges of TlCl are found here."]}, "run_times": ["structure search with the learned potential PET-MAD and D3 (200 atoms): 323 s on 16 vCPUs (Intel Xeon).", "r²SCAN+rVV10 potentials and edges of a bulk crystal in our DFT code, 2 runs (2 to 24 atoms): 4 to 12 s each on 16 vCPUs (AMD EPYC, Intel Xeon).", "HSE06 band edges of a bulk crystal in our DFT code (2 atoms): 4 s on 16 vCPUs (AMD EPYC).", "HSE06 band edges of a bulk crystal in our DFT code (24 atoms): 25 s on 60 vCPUs (AMD EPYC).", "r²SCAN+rVV10 relaxation of a slab in our DFT code, 3 runs (56 to 200 atoms): 37 to 3,010 s each on 16 vCPUs (AMD EPYC, Intel Xeon).", "r²SCAN+rVV10 single point of a slab in our DFT code, 3 runs (56 to 200 atoms): 16 to 338 s each on 16 vCPUs (AMD EPYC, Intel Xeon).", "r²SCAN+rVV10 relaxation of the film that starts from the table's slab in our DFT code (144 atoms): 456 s on 16 vCPUs (Intel Xeon).", "r²SCAN+rVV10 single point of the film that starts from the table's slab in our DFT code (144 atoms): 186 s on 16 vCPUs (Intel Xeon).", "HSE06 band edges of TlCl, at listed points and over the zone, in our DFT code (2 atoms): 6 s on 16 vCPUs (AMD EPYC).", "HSE06 band edges of TlCl over the zone, without and with spin–orbit coupling, each started from r²SCAN, in our DFT code (2 atoms): 19 s on 16 vCPUs (Intel Xeon).", "HSE06 band edges of HfO₂, at listed points and over the zone, in our DFT code (24 atoms): 34 s on 16 vCPUs (AMD EPYC)."]}